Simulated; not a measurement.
{"formula": "Ca2N2At", "space_group": "C2/c", "property": "Bader charges", "method": {"name": "r²SCAN, with Bader's analysis of the density", "program": "our DFT code", "known_error": "In our tests on over 100 crystals, our DFT code's and VASP's mean charges of an element differed by 0.01 e in the median, and by about 0.3 e at most, in perchlorates, where our DFT code's match a calculation with all the electrons."}, "notes": ["A Bader charge is not an oxidation state: in a salt it's usually smaller, and in an alloy it also counts how the atoms share the space.", "Our own script averages the atoms' charges, and gives any maximum of the density on a bond between two like atoms of a non-metal or metalloid to those atoms.", "The values leave out spin–orbit coupling.", "The remaining notes are on the crystal's structure and ground state.", "Nearly all the compounds of At from which the hull is built are copies of like elements' compounds, so a missing competing phase is likelier than usual.", "Spin–orbit coupling, left out unless a result names it, is strong in At. In our r²SCAN tests it raised four astatides' formation energies by 0.2 eV per At atom, lowered KAtF₄'s by as much, and narrowed the astatides' gaps by up to 0.9 eV.", "r²SCAN can choose the wrong magnetic order, or give one to a crystal that really has none."], "caution": "The crystal's structure or ground state is in some doubt; see the notes after the results.", "structure": {"cell": {"a": 15.089, "b": 4.27, "c": 6.712, "beta": 100.91}, "sites": [["Ca", "8f", 0.1662, 0.2248, 0.1677], ["N", "8f", 0.2277, 0.3738, 0.5248], ["At", "4e", 0, 0.7479, 0.25]], "relaxed_in": "r²SCAN", "starting_structure": "a guess, made by putting other elements into another crystal's structure, with its cell estimated from like compounds, by learned potentials and a fit to DFT's volumes"}, "values": {"mean_charges_e": {"Ca": 1.44, "N": -1.04, "At": -0.81}, "mean_basin_volumes_Å3": {"Ca": 13.8, "N": 15.9, "At": 46.7}}, "ground_state": {"method": "r²SCAN", "program": "our DFT code", "energy_above_hull_meV_per_atom": 29, "magnetic_order": "antiferromagnetic"}, "notes_on_the_results": {"notes": ["The remaining notes are on the crystal's structure and ground state.", "In its magnetic order, a distortion shifts atoms by up to 0.01 Å, which is averaged out in the structure that is given.", "In r²SCAN, a gap as narrow as this crystal's is often half the real one, or less."]}, "run_times": {"this_property": ["Our DFT code, r²SCAN single point with Bader charges (20 atoms, 280 k-points, spin-polarised): 7.5 min on 16 vCPUs (Intel Xeon)."]}}